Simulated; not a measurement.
{"series": "Wet etching by HF with H₃O⁺, with 3 further water molecules: Si–H, with H or OH on the centre", "what_changes": "the number of OH groups on the centre", "about": "These values are gathered from the members' own records, and the series may have further members that aren't given here. A pair of members is compared in the methods that have both. The methods disagree on it if two put it in opposite orders, each by more than any stated margin, and it's otherwise too close to tell if one is within that margin. Signs are counted likewise. A percentage is null where the mean size is within the margin. Agreement between methods doesn't show that they're right.", "quantities": [{"quantity": "the free-energy barrier at 25 °C, in kJ/mol, as the largest rise from the separate reactants, their complex or an intermediate", "methods_and_checks": ["Each cluster is a free molecule, whose name gives the bond that breaks after a dash, or as atoms 1 and 2 of its SMILES, and one step's rate isn't a film's etch rate. The functionals' values are def2-TZVPD single points by PySCF 2.15.1, in SMD water unless another continuum is named, on B3LYP-D4's structures, which a learned potential proposed, and with B3LYP-D4's vibrations. Any CCSD(T) is Psi4 1.11's DLPNO, with MP2's correction to the basis limit and ωB97M-V's solvation. The separate reactants are the cluster alone, and the etchant with its waters, each at 1 mol/L but for water, which is pure. Every method's barrier is along the path whose top is the lowest found by ωB97M-V, though it may start from a minimum beside that path, and every method's highest free energy is on that same path, which needn't be the lowest by the other methods. These calculations missed their check against measurements. ωB97M-V's barriers are 13 kJ/mol (17%) off on average for molecules in water, and order 49 of 53 clearly different pairs rightly, but its differences are about as far off as the measured ones are large. Against films' etch rates it's 27 kJ/mol (30%) off for Si, Ge and their compounds, and 44 (54%) too low for metals' oxides. It orders only 24 of 35 clear pairs of films rightly, and wrongly makes nitride faster than silica in dilute HF, and Ge slower than Si in H₂O₂.", "The etchant's parts start together, and the cost of bringing them together from a dilute bath is left out."], "members": [{"member": "SiH₃–H", "note": "Direct. Its zero leaves out the coming together of HF and H₃O⁺ from a dilute bath, whose free energy is +21 kJ/mol by ωB97M-V at 1 mol/L, from three waters round each.", "ωB97M-V": 96.2, "PBE0-D3(BJ)": 91.7, "r²SCAN-D4": 85.6, "LC-ωPBE-D3(BJ)": 98.2, "CCSD(T)": 104.5, "ωB97M-V in C-PCM": 109.9}, {"member": "Si(OH)₃–H", "note": "Associative. Its zero leaves out the coming together of HF and H₃O⁺ from a dilute bath, whose free energy is +21 kJ/mol by ωB97M-V at 1 mol/L, from three waters round each.", "ωB97M-V": 72.9, "PBE0-D3(BJ)": 69.8, "r²SCAN-D4": 59.9, "LC-ωPBE-D3(BJ)": 77.5, "CCSD(T)": 77.3, "ωB97M-V in C-PCM": 75.4}], "agreement": {"margin": 4.0, "all methods": {"on_each_member's_sign": {"agree": 2, "disagree": 0}, "on_each_pair's_order": {"agree": 1, "disagree": 0}}, "PBE0-D3(BJ) against ωB97M-V": {"on_each_member's_sign": {"agree": 2, "disagree": 0}, "on_each_pair's_order": {"agree": 1, "disagree": 0}, "mean_difference": -3.8, "mean_absolute_difference_as_percent_of_the_mean_size": 4.5, "mean_absolute_difference_in_changes_between_members_as_percent_of_their_mean_size": 6.0}, "r²SCAN-D4 against ωB97M-V": {"on_each_member's_sign": {"agree": 2, "disagree": 0}, "on_each_pair's_order": {"agree": 1, "disagree": 0}, "mean_difference": -11.8, "mean_absolute_difference_as_percent_of_the_mean_size": 14.0, "mean_absolute_difference_in_changes_between_members_as_percent_of_their_mean_size": 10.3}, "LC-ωPBE-D3(BJ) against ωB97M-V": {"on_each_member's_sign": {"agree": 2, "disagree": 0}, "on_each_pair's_order": {"agree": 1, "disagree": 0}, "mean_difference": 3.3, "mean_absolute_difference_as_percent_of_the_mean_size": 3.9, "mean_absolute_difference_in_changes_between_members_as_percent_of_their_mean_size": 11.2}, "CCSD(T) against ωB97M-V": {"on_each_member's_sign": {"agree": 2, "disagree": 0}, "on_each_pair's_order": {"agree": 1, "disagree": 0}, "mean_difference": 6.35, "mean_absolute_difference_as_percent_of_the_mean_size": 7.5, "mean_absolute_difference_in_changes_between_members_as_percent_of_their_mean_size": 16.7}, "ωB97M-V in C-PCM against ωB97M-V": {"on_each_member's_sign": {"agree": 2, "disagree": 0}, "on_each_pair's_order": {"agree": 1, "disagree": 0}, "mean_difference": 8.1, "mean_absolute_difference_as_percent_of_the_mean_size": 9.6, "mean_absolute_difference_in_changes_between_members_as_percent_of_their_mean_size": 48.1}}}, {"quantity": "the path's highest free energy above the separate reactants at 25 °C, in kJ/mol", "methods_and_checks": ["Each cluster is a free molecule, whose name gives the bond that breaks after a dash, or as atoms 1 and 2 of its SMILES, and one step's rate isn't a film's etch rate. The functionals' values are def2-TZVPD single points by PySCF 2.15.1, in SMD water unless another continuum is named, on B3LYP-D4's structures, which a learned potential proposed, and with B3LYP-D4's vibrations. Any CCSD(T) is Psi4 1.11's DLPNO, with MP2's correction to the basis limit and ωB97M-V's solvation. The separate reactants are the cluster alone, and the etchant with its waters, each at 1 mol/L but for water, which is pure. Every method's barrier is along the path whose top is the lowest found by ωB97M-V, though it may start from a minimum beside that path, and every method's highest free energy is on that same path, which needn't be the lowest by the other methods. These calculations missed their check against measurements. ωB97M-V's barriers are 13 kJ/mol (17%) off on average for molecules in water, and order 49 of 53 clearly different pairs rightly, but its differences are about as far off as the measured ones are large. Against films' etch rates it's 27 kJ/mol (30%) off for Si, Ge and their compounds, and 44 (54%) too low for metals' oxides. It orders only 24 of 35 clear pairs of films rightly, and wrongly makes nitride faster than silica in dilute HF, and Ge slower than Si in H₂O₂.", "The etchant's parts start together, and the cost of bringing them together from a dilute bath is left out."], "members": [{"member": "SiH₃–H", "ωB97M-V": 96.2, "PBE0-D3(BJ)": 91.7, "r²SCAN-D4": 85.6, "LC-ωPBE-D3(BJ)": 98.2, "CCSD(T)": 104.5, "ωB97M-V in C-PCM": 109.9}, {"member": "Si(OH)₃–H", "ωB97M-V": 72.9, "PBE0-D3(BJ)": 69.8, "r²SCAN-D4": 59.9, "LC-ωPBE-D3(BJ)": 77.5, "CCSD(T)": 77.3, "ωB97M-V in C-PCM": 75.4}], "agreement": {"margin": 4.0, "all methods": {"on_each_member's_sign": {"agree": 2, "disagree": 0}, "on_each_pair's_order": {"agree": 1, "disagree": 0}}, "PBE0-D3(BJ) against ωB97M-V": {"on_each_member's_sign": {"agree": 2, "disagree": 0}, "on_each_pair's_order": {"agree": 1, "disagree": 0}, "mean_difference": -3.8, "mean_absolute_difference_as_percent_of_the_mean_size": 4.5, "mean_absolute_difference_in_changes_between_members_as_percent_of_their_mean_size": 6.0}, "r²SCAN-D4 against ωB97M-V": {"on_each_member's_sign": {"agree": 2, "disagree": 0}, "on_each_pair's_order": {"agree": 1, "disagree": 0}, "mean_difference": -11.8, "mean_absolute_difference_as_percent_of_the_mean_size": 14.0, "mean_absolute_difference_in_changes_between_members_as_percent_of_their_mean_size": 10.3}, "LC-ωPBE-D3(BJ) against ωB97M-V": {"on_each_member's_sign": {"agree": 2, "disagree": 0}, "on_each_pair's_order": {"agree": 1, "disagree": 0}, "mean_difference": 3.3, "mean_absolute_difference_as_percent_of_the_mean_size": 3.9, "mean_absolute_difference_in_changes_between_members_as_percent_of_their_mean_size": 11.2}, "CCSD(T) against ωB97M-V": {"on_each_member's_sign": {"agree": 2, "disagree": 0}, "on_each_pair's_order": {"agree": 1, "disagree": 0}, "mean_difference": 6.35, "mean_absolute_difference_as_percent_of_the_mean_size": 7.5, "mean_absolute_difference_in_changes_between_members_as_percent_of_their_mean_size": 16.7}, "ωB97M-V in C-PCM against ωB97M-V": {"on_each_member's_sign": {"agree": 2, "disagree": 0}, "on_each_pair's_order": {"agree": 1, "disagree": 0}, "mean_difference": 8.1, "mean_absolute_difference_as_percent_of_the_mean_size": 9.6, "mean_absolute_difference_in_changes_between_members_as_percent_of_their_mean_size": 48.1}}}]}